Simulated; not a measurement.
{"material": "Fm-3m TiC(100) on C2/m AlNbO₄(001)", "family": "metals on semiconductors and insulators", "design": {"substrate": "AlNbO4", "film": "TiC", "fit": 1}, "method": "One abrupt interface between two stoichiometric slabs in vacuum, at 0 K, with the film strained to the substrate. Each crystal was relaxed beforehand in r²SCAN+rVV10 in VASP. The learned potential PET-MAD ranked its faces and endings, and with D3 chose the arrangement, and but for a ferromagnet set the film's thinning and inner displacements and each slab's far face, which DFT holds as they are. r²SCAN+rVV10 in our DFT code (PAW, 480 eV, dipole correction) relaxed up to 6 Å on each side of the interface, and the same atoms of each slab alone, for up to three pairs of endings. The values are those of the pair with the highest work of separation less what its two cuts cost in the potential. Band edges are those of the unstrained bulk crystals in HSE06, plus any spin–orbit shift from r²SCAN in VASP, lined up by the atoms' potentials in each slab's middle, and followed to the interface along any field there.", "check_against_measurements": {"summary": "The barriers were compared with published measurements on 249 pairs, whatever face was measured and with a pair's two barriers related by its measured gap, and were 0.45 eV off for electrons and 0.53 for holes (root mean square), with the largest misses on wide gaps. Their differences between two substrates under one metal beat predicting none, though for electrons only narrowly without the gaps of over 5 eV, but those between two metals on one substrate didn't: they were 0.44 eV off against 0.38, though 70% of those measured at 0.2 eV or more had the right sign. The works were compared with those of 62 pairs, mostly from liquid drops on ceramics or glass and then raised by 28% (the median by which the solid metals' calculated surface energies exceed their liquids' measured surface tensions), and were 0.76 J/m² too high on average, most of all on nitrides, SiC and diamond, and their differences were worse than predicting none (1.04 against 0.54 J/m²). The dipole is unchecked. Where two metals' barriers were calculated to differ by 0.65 eV or more, the measured difference was typically a third of that, so a ranking of metals is the calculation's, and may not hold in real contacts. The 25 electron barriers that were calculated at 0.6 eV or less, with 1.5 eV or more for holes, were 0.5 eV too low on average. About a fifth of the library was added after this comparison: most of its magnets, ordered alloys and semimetals, every crystal of over 24 atoms, and those with Pr, Nd or a noble gas. Eleven electron barriers with those metals, seven of them Cr's, were then 0.77 eV off, or 0.43 without Cr on BN, which was 2.2 eV too low. Three more were stopped unfinished.", "properties": {"electron barrier": {"bar": "missed, with an error in a change of substrate of 0.63 eV, against a bar of 0.40 and 1.31 for predicting no change", "least_change_taken_as_resolved": "0.65 eV"}, "hole barrier": {"bar": "missed, with an error in a change of substrate of 0.80 eV, against a bar of 0.40 and 1.71 for predicting no change", "least_change_taken_as_resolved": "0.8 eV"}}, "failed": {"a barrier's change between two metals on one substrate": "an error of 0.44 eV, against a bar of 0.40 and 0.38 for predicting no change", "work of separation": "an error in a change of 1.04 J/m², against a bar of 0.45 and 0.54 for predicting no change"}}, "warnings": ["Nothing tests whether the two crystals would react, or whether this interface could be grown. Other faces, endings or oxygen contents can give very different values."], "caution": "Some of these results are doubtful; see the notes after them.", "substrate": {"formula": "AlNbO4", "space_group": "C2/m", "lattice_lengths_A": [12.107, 3.755, 6.469], "face": "(001)", "cells_in_the_ending": 1, "outer_planes_before_relaxing": "AlO₂, NbO at 0.5 Å, O at 2.1 Å, O at 2.4 Å", "hse06_gap_eV": 5.12, "spin_orbit_coupling_included": true, "bare_ionisation_energy_eV": 8.37, "bare_electron_affinity_eV": 3.25}, "film": {"formula": "TiC", "space_group": "Fm-3m", "lattice_lengths_A": [4.326, 4.326, 4.326], "face": "(100)", "cells_in_the_ending": 1, "outer_planes_before_relaxing": "TiC, TiC at 2.2 Å", "bare_work_function_eV": 4.56}, "fit": "10 cells of TiC(100) on 4 of AlNbO₄(001), with [001] along [130], in 90.9 Å² and 264 atoms; the film is strained by +1.7% and −4.5% in the plane and +0.9% along its normal", "values": {"electron_barrier_eV": 1.45, "hole_barrier_eV": 3.67, "work_of_separation_J_per_m2": 1.13, "shortest_distance_across_A": 2.09, "interface_dipole_eV": -0.14}, "standard_errors": {}, "definitions": {"electron_barrier_eV": "The substrate's conduction edge less the Fermi level.", "hole_barrier_eV": "The Fermi level less the substrate's valence edge.", "work_of_separation_J_per_m2": "The energy to part the interface into two relaxed slabs, with the film still strained.", "shortest_distance_across_A": "The shortest distance between an atom of the substrate and one of the film.", "interface_dipole_eV": "How far joining raises the film's levels against the substrate's, from where a common vacuum level puts them."}, "search": ["the learned potential PET-MAD, with D3's dispersion, relaxed 32 placings, and has a work of separation of 1.35 J/m² for this one", "AlNbO₄ ends, before relaxing and in one cell of its face, in AlO₂, NbO at 0.5 Å, O at 2.1 Å, O at 2.4 Å", "TiC ends, before relaxing and in one cell of its face, in TiC, TiC at 2.2 Å"], "other_endings": [], "bonding": "shortest distance across 2.09 Å (Ti–O, the film's atom first); contacts within 1.17 times their covalent radii and 0.7 Å of both atoms' shortest: Ti–O 11.0 per nm² at 2.09–2.64 Å, C–Al 2.2 per nm² at 2.21–2.23 Å, C–Nb 2.2 per nm² at 2.45–2.53 Å, Ti–Al 1.1 per nm² at 2.93 Å", "structure": {"cell_A": [[-5.632, 6.054, 0.0], [-9.387, -6.054, 0.0], [0.0, 0.0, 43.2]], "symbols": "O O Al O Nb O O Nb O Al O O O O Al O Nb O O Nb O Al O O O O Al O Nb O O Nb O Al O O O O Al O Nb O O Nb O Al O O O O Al O Nb O O Nb O Al O O O O Al O Nb O O Nb O Al O O O O Al O Nb O O Nb O Al O O O O Al O Nb O O Nb O Al O O O O Al O Nb O O Nb O Al O O O O Al O Nb O O Nb O Al O O O O Al O Nb O O Nb O Al O O O O Al O Nb O O Nb O Al O O Ti C Ti C Ti C Ti C Ti C Ti C Ti C Ti C Ti C Ti C Ti C Ti C Ti C Ti C Ti C Ti C Ti C Ti C Ti C Ti C Ti C Ti C Ti C Ti C Ti C Ti C Ti C Ti C Ti C Ti C Ti C Ti C Ti C Ti C Ti C Ti C Ti C Ti C Ti C Ti C Ti C Ti C Ti C Ti C Ti C Ti C Ti C Ti C Ti C Ti C Ti C Ti C Ti C Ti C Ti C Ti C Ti C Ti C Ti C Ti C", "substrate_atoms": 144, "positions_from_the_learned_potential_A": [[-9.39, 2.04, 6.69], [-5.63, -1.78, 6.83], [-3.75, -2.21, 7.07], [-3.75, -0.22, 6.95], [-9.39, 0.3, 7.34], [-3.76, -2.32, 8.86], [-9.39, 0.44, 9.13], [-3.76, -2.17, 10.65], [-5.63, -1.65, 10.84], [-9.39, 0.29, 10.98], [-3.75, -0.05, 11.2], [-9.39, 2.11, 11.23], [-3.75, -2.0, 12.93], [-9.39, 0.17, 12.96], [-3.75, -0.18, 13.17], [-11.26, 1.76, 13.34], [-9.39, 2.28, 13.55], [-3.75, -0.33, 15.0], [-9.39, 2.42, 15.33], [-3.75, -0.19, 16.78], [-9.39, 0.33, 16.99], [-9.39, 2.27, 17.16], [-11.26, 1.92, 17.37], [-3.75, -1.96, 17.4], [-3.76, -0.02, 19.14], [-9.36, 2.18, 19.11], [-11.22, 1.79, 19.33], [-5.65, -2.33, 19.49], [-3.8, -1.77, 19.77], [-10.82, 1.61, 21.16], [-4.1, -1.51, 21.53], [-11.43, 1.61, 22.85], [-8.85, 3.04, 23.47], [-4.42, -1.4, 23.34], [-5.97, -2.5, 23.46], [-11.54, -0.15, 23.53], [-5.63, 2.04, 6.69], [-7.51, 4.27, 6.83], [-5.63, 3.84, 7.07], [-5.63, 5.83, 6.95], [-5.63, 0.3, 7.34], [-5.63, 3.74, 8.86], [-5.63, 0.44, 9.13], [-5.64, 3.88, 10.65], [-7.51, 4.41, 10.84], [-5.63, 0.29, 10.98], [-5.63, 6.0, 11.2], [-5.63, 2.11, 11.23], [-5.63, 4.05, 12.93], [-5.63, 0.17, 12.96], [-5.63, 5.88, 13.17], [-7.51, 1.76, 13.34], [-5.63, 2.28, 13.55], [-5.63, 5.72, 15.0], [-5.63, 2.42, 15.33], [-5.63, 5.86, 16.78], [-5.63, 0.33, 16.99], [-5.63, 2.27, 17.16], [-7.51, 1.92, 17.37], [-5.63, 4.1, 17.4], [-5.62, 6.01, 19.01], [-5.66, 2.18, 19.12], [-7.52, 1.81, 19.4], [-7.53, 3.78, 19.63], [-5.64, 4.27, 19.64], [-7.45, 1.71, 21.29], [-5.49, 4.56, 21.41], [-7.51, 1.71, 23.1], [-5.7, 0.22, 23.42], [-5.09, 4.42, 23.1], [-5.82, 2.83, 23.47], [-8.53, 0.11, 23.42], [-11.27, -4.01, 6.69], [-13.14, -1.78, 6.83], [-11.26, -2.21, 7.07], [-11.26, -0.22, 6.95], [-1.88, 0.3, 7.34], [-11.27, -2.32, 8.86], [-1.88, 0.44, 9.13], [-11.27, -2.17, 10.65], [-13.14, -1.65, 10.84], [-1.88, 0.29, 10.98], [-11.26, -0.05, 11.2], [-11.27, -3.94, 11.23], [-11.26, -2.0, 12.93], [-1.88, 0.17, 12.96], [-11.26, -0.18, 13.17], [-3.75, 1.76, 13.34], [-11.26, -3.77, 13.55], [-11.26, -0.33, 15.0], [-11.26, -3.63, 15.33], [-11.26, -0.19, 16.78], [-1.88, 0.33, 16.99], [-11.26, -3.78, 17.16], [-3.75, 1.92, 17.37], [-11.26, -1.96, 17.4], [-11.28, -0.03, 19.1], [-11.29, -3.9, 19.1], [-3.78, 1.8, 19.38], [-3.74, 3.73, 19.54], [-11.25, -1.8, 19.67], [-4.01, 1.65, 21.27], [-11.05, -1.65, 21.45], [-3.97, 1.64, 23.07], [-11.31, -3.89, 23.03], [-11.12, -1.92, 23.22], [-3.52, 3.68, 23.33], [-3.15, -0.05, 23.53], [-7.51, -4.01, 6.69], [-9.39, -1.78, 6.83], [-7.51, -2.21, 7.07], [-7.51, -0.22, 6.95], [-13.14, 0.3, 7.34], [-7.51, -2.32, 8.86], [-13.14, 0.44, 9.13], [-7.51, -2.17, 10.65], [-9.39, -1.65, 10.84], [-13.14, 0.29, 10.98], [-7.51, -0.05, 11.2], [-7.51, -3.94, 11.23], [-7.51, -2.0, 12.93], [-13.14, 0.17, 12.96], [-7.51, -0.18, 13.17], [-9.39, -4.3, 13.34], [-7.51, -3.77, 13.55], [-7.51, -0.33, 15.0], [-7.51, -3.63, 15.33], [-7.51, -0.19, 16.78], [-13.14, 0.33, 16.99], [-7.51, -3.78, 17.16], [-9.39, -4.13, 17.37], [-7.51, -1.96, 17.4], [-7.51, -0.01, 19.14], [-7.5, -3.93, 19.17], [-9.39, -4.26, 19.25], [-9.36, -2.34, 19.46], [-7.52, -1.78, 19.72], [-9.65, -4.56, 21.0], [-7.53, -1.57, 21.52], [-9.51, -4.42, 22.75], [-7.54, -4.33, 22.44], [-7.66, -1.53, 23.32], [-9.24, -2.53, 23.44], [-5.63, 5.99, 23.58], [-7.36, 1.59, 36.4], [-8.77, 3.11, 36.51], [-8.76, 3.11, 34.29], [-7.36, 1.59, 34.31], [-7.36, 1.59, 32.13], [-8.76, 3.11, 32.14], [-8.77, 3.1, 29.95], [-7.36, 1.59, 29.96], [-7.36, 1.58, 27.78], [-8.77, 3.09, 27.78], [-8.76, 3.12, 25.62], [-7.36, 1.59, 25.57], [-13.55, -1.43, 36.4], [-9.33, -5.97, 36.51], [-9.33, -5.97, 34.29], [-13.55, -1.44, 34.31], [-13.55, -1.43, 32.13], [-9.33, -5.97, 32.14], [-9.33, -5.97, 29.97], [-13.55, -1.44, 29.98], [-13.56, -1.42, 27.83], [-9.33, -5.97, 27.82], [-9.33, -5.97, 25.67], [-13.6, -1.43, 25.7], [-4.35, 1.59, 36.4], [-5.76, 3.11, 36.51], [-5.76, 3.11, 34.29], [-4.35, 1.59, 34.31], [-4.35, 1.59, 32.13], [-5.76, 3.11, 32.14], [-5.76, 3.1, 29.96], [-4.36, 1.59, 29.97], [-4.35, 1.58, 27.79], [-5.77, 3.09, 27.8], [-5.78, 3.12, 25.69], [-4.3, 1.61, 25.59], [-4.54, -1.43, 36.4], [-5.95, 0.08, 36.51], [-5.95, 0.08, 34.29], [-4.54, -1.44, 34.31], [-4.54, -1.43, 32.13], [-5.95, 0.08, 32.14], [-5.95, 0.08, 29.95], [-4.54, -1.44, 29.96], [-4.53, -1.43, 27.76], [-5.94, 0.08, 27.75], [-5.9, 0.11, 25.56], [-4.52, -1.42, 25.58], [-10.55, -1.43, 36.4], [-11.96, 0.08, 36.51], [-11.96, 0.08, 34.29], [-10.55, -1.44, 34.31], [-10.55, -1.43, 32.13], [-11.96, 0.08, 32.14], [-11.95, 0.09, 29.96], [-10.55, -1.43, 29.96], [-10.55, -1.43, 27.78], [-11.96, 0.09, 27.78], [-11.98, 0.07, 25.61], [-10.61, -1.5, 25.6], [-10.74, -4.46, 36.4], [-12.14, -2.95, 36.51], [-12.14, -2.95, 34.29], [-10.74, -4.46, 34.31], [-10.74, -4.46, 32.13], [-12.14, -2.95, 32.14], [-12.14, -2.95, 29.97], [-10.74, -4.46, 29.97], [-10.73, -4.47, 27.82], [-12.15, -2.95, 27.8], [-12.17, -2.94, 25.73], [-10.71, -4.46, 25.67], [-7.17, 4.62, 36.4], [-2.94, 0.08, 36.51], [-2.94, 0.08, 34.29], [-7.17, 4.62, 34.31], [-7.17, 4.62, 32.13], [-2.94, 0.08, 32.14], [-2.95, 0.08, 29.96], [-7.17, 4.61, 29.97], [-7.18, 4.62, 27.82], [-2.95, 0.08, 27.79], [-2.89, 0.08, 25.6], [-7.17, 4.59, 25.67], [-7.55, -1.43, 36.4], [-8.95, 0.08, 36.51], [-8.95, 0.08, 34.29], [-7.55, -1.44, 34.31], [-7.54, -1.43, 32.13], [-8.95, 0.08, 32.14], [-8.95, 0.08, 29.95], [-7.54, -1.43, 29.95], [-7.54, -1.42, 27.75], [-8.96, 0.08, 27.73], [-8.96, 0.1, 25.56], [-7.54, -1.42, 25.54], [-7.73, -4.46, 36.4], [-9.14, -2.95, 36.51], [-9.14, -2.95, 34.29], [-7.73, -4.46, 34.31], [-7.73, -4.46, 32.13], [-9.14, -2.95, 32.14], [-9.13, -2.94, 29.96], [-7.73, -4.46, 29.96], [-7.73, -4.46, 27.8], [-9.13, -2.94, 27.78], [-9.16, -2.96, 25.65], [-7.73, -4.45, 25.55], [-10.36, 1.59, 36.4], [-6.14, -2.95, 36.51], [-6.14, -2.95, 34.29], [-10.36, 1.59, 34.31], [-10.36, 1.59, 32.13], [-6.14, -2.95, 32.14], [-6.13, -2.94, 29.95], [-10.36, 1.59, 29.95], [-10.36, 1.59, 27.77], [-6.14, -2.94, 27.76], [-6.14, -2.94, 25.63], [-10.39, 1.6, 25.53]], "relaxed_positions_A": [[-9.39, 2.04, 6.69], [-5.63, -1.78, 6.83], [-3.75, -2.21, 7.07], [-3.75, -0.22, 6.95], [-9.39, 0.3, 7.34], [-3.76, -2.32, 8.86], [-9.39, 0.44, 9.13], [-3.76, -2.17, 10.65], [-5.63, -1.65, 10.84], [-9.39, 0.29, 10.98], [-3.75, -0.05, 11.2], [-9.39, 2.11, 11.23], [-3.75, -2.0, 12.93], [-9.39, 0.17, 12.96], [-3.75, -0.18, 13.17], [-11.26, 1.76, 13.34], [-9.39, 2.28, 13.55], [-3.75, -0.33, 15.0], [-9.39, 2.42, 15.33], [-3.75, -0.19, 16.78], [-9.39, 0.33, 16.99], [-9.39, 2.27, 17.16], [-11.26, 1.92, 17.37], [-3.75, -1.96, 17.4], [-3.77, -0.02, 19.12], [-9.36, 2.18, 19.11], [-11.22, 1.79, 19.35], [-5.65, -2.34, 19.49], [-3.8, -1.77, 19.77], [-10.84, 1.6, 21.17], [-4.09, -1.51, 21.52], [-11.41, 1.61, 22.87], [-8.87, 3.02, 23.46], [-4.41, -1.4, 23.35], [-5.98, -2.48, 23.46], [-11.53, -0.16, 23.52], [-5.63, 2.04, 6.69], [-7.51, 4.27, 6.83], [-5.63, 3.84, 7.07], [-5.63, 5.83, 6.95], [-5.63, 0.3, 7.34], [-5.63, 3.74, 8.86], [-5.63, 0.44, 9.13], [-5.64, 3.88, 10.65], [-7.51, 4.41, 10.84], [-5.63, 0.29, 10.98], [-5.63, 6.0, 11.2], [-5.63, 2.11, 11.23], [-5.63, 4.05, 12.93], [-5.63, 0.17, 12.96], [-5.63, 5.88, 13.17], [-7.51, 1.76, 13.34], [-5.63, 2.28, 13.55], [-5.63, 5.72, 15.0], [-5.63, 2.42, 15.33], [-5.63, 5.86, 16.78], [-5.63, 0.33, 16.99], [-5.63, 2.27, 17.16], [-7.51, 1.92, 17.37], [-5.63, 4.1, 17.4], [-5.62, 6.01, 19.0], [-5.66, 2.17, 19.12], [-7.52, 1.81, 19.42], [-7.53, 3.78, 19.63], [-5.64, 4.27, 19.64], [-7.46, 1.7, 21.28], [-5.49, 4.56, 21.41], [-7.51, 1.71, 23.11], [-5.68, 0.24, 23.4], [-5.11, 4.41, 23.11], [-5.83, 2.82, 23.45], [-8.51, 0.09, 23.43], [-11.27, -4.01, 6.69], [-13.14, -1.78, 6.83], [-11.26, -2.21, 7.07], [-11.26, -0.22, 6.95], [-1.88, 0.3, 7.34], [-11.27, -2.32, 8.86], [-1.88, 0.44, 9.13], [-11.27, -2.17, 10.65], [-13.14, -1.65, 10.84], [-1.88, 0.29, 10.98], [-11.26, -0.05, 11.2], [-11.27, -3.94, 11.23], [-11.26, -2.0, 12.93], [-1.88, 0.17, 12.96], [-11.26, -0.18, 13.17], [-3.75, 1.76, 13.34], [-11.26, -3.77, 13.55], [-11.26, -0.33, 15.0], [-11.26, -3.63, 15.33], [-11.26, -0.19, 16.78], [-1.88, 0.33, 16.99], [-11.26, -3.78, 17.16], [-3.75, 1.92, 17.37], [-11.26, -1.96, 17.4], [-11.27, -0.03, 19.08], [-11.29, -3.9, 19.1], [-3.78, 1.8, 19.4], [-3.75, 3.72, 19.53], [-11.25, -1.81, 19.67], [-4.0, 1.64, 21.26], [-11.07, -1.67, 21.44], [-3.98, 1.63, 23.08], [-11.3, -3.9, 23.07], [-11.13, -1.94, 23.22], [-3.54, 3.68, 23.31], [-3.16, -0.05, 23.54], [-7.51, -4.01, 6.69], [-9.39, -1.78, 6.83], [-7.51, -2.21, 7.07], [-7.51, -0.22, 6.95], [-13.14, 0.3, 7.34], [-7.51, -2.32, 8.86], [-13.14, 0.44, 9.13], [-7.51, -2.17, 10.65], [-9.39, -1.65, 10.84], [-13.14, 0.29, 10.98], [-7.51, -0.05, 11.2], [-7.51, -3.94, 11.23], [-7.51, -2.0, 12.93], [-13.14, 0.17, 12.96], [-7.51, -0.18, 13.17], [-9.39, -4.3, 13.34], [-7.51, -3.77, 13.55], [-7.51, -0.33, 15.0], [-7.51, -3.63, 15.33], [-7.51, -0.19, 16.78], [-13.14, 0.33, 16.99], [-7.51, -3.78, 17.16], [-9.39, -4.13, 17.37], [-7.51, -1.96, 17.4], [-7.51, -0.02, 19.12], [-7.5, -3.93, 19.17], [-9.39, -4.27, 19.27], [-9.37, -2.35, 19.46], [-7.51, -1.79, 19.72], [-9.64, -4.59, 21.01], [-7.53, -1.57, 21.51], [-9.51, -4.43, 22.76], [-7.54, -4.31, 22.49], [-7.67, -1.55, 23.33], [-9.25, -2.52, 23.42], [-5.64, 5.98, 23.6], [-7.36, 1.59, 36.41], [-8.77, 3.11, 36.52], [-8.76, 3.11, 34.3], [-7.36, 1.59, 34.32], [-7.36, 1.59, 32.14], [-8.76, 3.11, 32.15], [-8.77, 3.1, 29.96], [-7.36, 1.58, 29.96], [-7.36, 1.59, 27.79], [-8.77, 3.1, 27.78], [-8.76, 3.12, 25.63], [-7.36, 1.6, 25.56], [-13.55, -1.43, 36.41], [-9.33, -5.97, 36.52], [-9.33, -5.97, 34.3], [-13.55, -1.44, 34.32], [-13.55, -1.43, 32.14], [-9.33, -5.97, 32.15], [-9.33, -5.97, 29.98], [-13.55, -1.44, 29.98], [-13.56, -1.42, 27.84], [-9.32, -5.97, 27.83], [-9.32, -5.98, 25.69], [-13.6, -1.44, 25.7], [-4.35, 1.59, 36.41], [-5.76, 3.11, 36.52], [-5.76, 3.11, 34.3], [-4.35, 1.59, 34.32], [-4.35, 1.59, 32.14], [-5.76, 3.11, 32.15], [-5.77, 3.1, 29.98], [-4.36, 1.59, 29.97], [-4.35, 1.58, 27.81], [-5.77, 3.09, 27.81], [-5.77, 3.11, 25.71], [-4.31, 1.62, 25.58], [-4.54, -1.43, 36.41], [-5.95, 0.08, 36.52], [-5.95, 0.08, 34.3], [-4.54, -1.44, 34.32], [-4.54, -1.43, 32.14], [-5.95, 0.08, 32.15], [-5.95, 0.07, 29.97], [-4.54, -1.44, 29.96], [-4.54, -1.43, 27.77], [-5.94, 0.08, 27.75], [-5.9, 0.11, 25.57], [-4.52, -1.43, 25.58], [-10.55, -1.43, 36.41], [-11.96, 0.08, 36.52], [-11.96, 0.08, 34.3], [-10.55, -1.44, 34.32], [-10.55, -1.43, 32.14], [-11.96, 0.08, 32.15], [-11.95, 0.09, 29.97], [-10.55, -1.43, 29.97], [-10.55, -1.43, 27.8], [-11.96, 0.09, 27.79], [-11.96, 0.07, 25.62], [-10.61, -1.5, 25.61], [-10.74, -4.46, 36.41], [-12.14, -2.95, 36.52], [-12.14, -2.95, 34.3], [-10.74, -4.46, 34.32], [-10.74, -4.46, 32.14], [-12.14, -2.95, 32.15], [-12.14, -2.95, 29.98], [-10.74, -4.46, 29.98], [-10.73, -4.47, 27.84], [-12.15, -2.95, 27.82], [-12.17, -2.95, 25.76], [-10.72, -4.46, 25.68], [-7.17, 4.62, 36.41], [-2.94, 0.08, 36.52], [-2.94, 0.08, 34.3], [-7.17, 4.62, 34.32], [-7.17, 4.62, 32.14], [-2.94, 0.08, 32.15], [-2.95, 0.07, 29.97], [-7.17, 4.61, 29.98], [-7.18, 4.62, 27.83], [-2.94, 0.07, 27.8], [-2.89, 0.08, 25.61], [-7.16, 4.6, 25.67], [-7.55, -1.43, 36.41], [-8.95, 0.08, 36.52], [-8.95, 0.08, 34.3], [-7.55, -1.44, 34.32], [-7.54, -1.43, 32.14], [-8.95, 0.08, 32.15], [-8.95, 0.08, 29.97], [-7.54, -1.43, 29.95], [-7.54, -1.43, 27.77], [-8.96, 0.08, 27.74], [-8.94, 0.1, 25.57], [-7.54, -1.43, 25.54], [-7.73, -4.46, 36.41], [-9.14, -2.95, 36.52], [-9.14, -2.95, 34.3], [-7.73, -4.46, 34.32], [-7.73, -4.46, 32.14], [-9.14, -2.95, 32.15], [-9.14, -2.94, 29.97], [-7.73, -4.46, 29.96], [-7.73, -4.46, 27.82], [-9.13, -2.94, 27.79], [-9.16, -2.95, 25.67], [-7.73, -4.46, 25.56], [-10.36, 1.59, 36.41], [-6.14, -2.95, 36.52], [-6.14, -2.95, 34.3], [-10.36, 1.59, 34.32], [-10.36, 1.59, 32.14], [-6.14, -2.95, 32.15], [-6.13, -2.94, 29.96], [-10.36, 1.59, 29.96], [-10.36, 1.59, 27.78], [-6.13, -2.94, 27.77], [-6.14, -2.93, 25.64], [-10.39, 1.59, 25.53]], "largest_force_eV_per_A": 0.03}, "notes_on_the_results": {"known_limit": "Against measurements of liquid metals on crystals with a gap, this method's works of separation did worse than predicting no change. They are those of ideal, clean faces, and can be many times the measured ones, above all on diamond, SiC and nitrides. Our DFT code often warns that a k-mesh, which is shifted off Γ, lacks the crystal's symmetry. For 107 bulk crystals with that warning, the HSE06 gaps were within 0.1 eV of VASP's. Its effect on the slabs is untested. ", "warnings": ["The interface has rearranged, moving an atom of O in AlNbO₄ by 2.1 Å. The work includes that, and another search could end elsewhere."]}, "run_times": ["structure search with the learned potential PET-MAD and D3 (264 atoms): 929 s on 16 vCPUs (AMD EPYC).", "r²SCAN+rVV10 potentials and edges of a bulk crystal in our DFT code (12 atoms): 6 s on 16 vCPUs (AMD EPYC).", "HSE06 band edges of a bulk crystal in our DFT code (12 atoms): 10 s on 16 vCPUs (AMD EPYC).", "r²SCAN+rVV10 relaxation of a slab in our DFT code, 3 runs (120 to 264 atoms): 60 to 1,279 s each on 16 vCPUs (AMD EPYC, Intel Xeon).", "r²SCAN+rVV10 single point of a slab in our DFT code (264 atoms): 396 s on 60 vCPUs (AMD EPYC).", "r²SCAN+rVV10 single point of a slab in our DFT code, 2 runs (120 to 144 atoms): 96 to 223 s each on 16 vCPUs (AMD EPYC, Intel Xeon)."]}